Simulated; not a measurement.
{"series": "Adsorption of N2H4 on the bare nonpolar faces of hexagonal semiconductors", "what_changes": "the compound", "about": "These values are gathered from the members' own records, and the series may have further members that aren't given here. A pair of members is compared in the methods that have both. The methods disagree on it if two put it in opposite orders, each by more than any stated margin, and it's otherwise too close to tell if one is within that margin. Signs are counted likewise. A percentage is null where the mean size is within the margin. Agreement between methods doesn't show that they're right.", "quantities": [{"quantity": "adsorption energy, in eV", "methods_and_checks": ["Plane-wave PAW DFT, with one adsorbate in a periodic slab's cell. A learned potential proposed the poses, r²SCAN+rVV10 relaxed the best, and the other functionals took its lowest structure, which they relaxed again on metals and left as it was elsewhere, so another form may be lower in them. Each value is for the lowest structure found in which the adsorbate stays whole, counted from the clean slab and the free adsorbate, and is negative for binding. A member that reacted in every start, or in effect in its lowest structure, is missing. Reactions weren't searched for and no barrier was calculated, so a member with no remark on a lower product may be only metastable too. Members can also differ in their cell, as each one's coverage shows, and unlike surfaces in their slab's thickness and in how fully they're ended."], "members": [{"member": "bare AlN(10-10)", "note": "1.1 per nm²; N bonded to the surface's Al at 2.08 Å, hydrogen-bonded; its class is unchecked against measurements", "r²SCAN+rVV10": -2.68, "rev-vdW-DF2": -2.52, "RPBE-D3": -2.38, "HSE06-D3": -2.66, "ωB97M-V": -2.58}, {"member": "bare GaN(10-10)", "note": "1.0 per nm²; N bonded to the surface's Ga at 2.18 Å, hydrogen-bonded; its class is unchecked against measurements", "r²SCAN+rVV10": -2.15, "rev-vdW-DF2": -1.98, "RPBE-D3": -1.81, "HSE06-D3": -2.07, "ωB97M-V": -2.08}, {"member": "bare wurtzite ZnO(10-10)", "note": "0.7 per nm²; N bonded to the surface's Zn at 2.13 Å, hydrogen-bonded", "r²SCAN+rVV10": -1.99, "rev-vdW-DF2": -1.83, "RPBE-D3": -1.91, "HSE06-D3": -1.85, "ωB97M-V": -1.92}], "agreement": {"margin": 0.05, "all methods": {"on_each_member's_sign": {"agree": 3, "disagree": 0}, "on_each_pair's_order": {"agree": 2, "disagree": 1}}, "rev-vdW-DF2 against r²SCAN+rVV10": {"on_each_member's_sign": {"agree": 3, "disagree": 0}, "on_each_pair's_order": {"agree": 3, "disagree": 0}, "mean_difference": 0.163, "mean_absolute_difference_as_percent_of_the_mean_size": 7.2, "mean_absolute_difference_in_changes_between_members_as_percent_of_their_mean_size": 1.4}, "RPBE-D3 against r²SCAN+rVV10": {"on_each_member's_sign": {"agree": 3, "disagree": 0}, "on_each_pair's_order": {"agree": 2, "disagree": 1}, "mean_difference": 0.24, "mean_absolute_difference_as_percent_of_the_mean_size": 10.6, "mean_absolute_difference_in_changes_between_members_as_percent_of_their_mean_size": 37.7}, "HSE06-D3 against r²SCAN+rVV10": {"on_each_member's_sign": {"agree": 3, "disagree": 0}, "on_each_pair's_order": {"agree": 3, "disagree": 0}, "mean_difference": 0.08, "mean_absolute_difference_as_percent_of_the_mean_size": 3.5, "mean_absolute_difference_in_changes_between_members_as_percent_of_their_mean_size": 17.4}, "ωB97M-V against r²SCAN+rVV10": {"on_each_member's_sign": {"agree": 3, "disagree": 0}, "on_each_pair's_order": {"agree": 3, "disagree": 0}, "mean_difference": 0.08, "mean_absolute_difference_as_percent_of_the_mean_size": 3.5, "mean_absolute_difference_in_changes_between_members_as_percent_of_their_mean_size": 4.3}}}]}